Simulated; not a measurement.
{"formula": "LaTi2Sn", "space_group": "Cmcm", "property": "Bader charges", "method": {"name": "r²SCAN, with Bader's analysis of the density", "program": "our DFT code", "known_error": "In our tests on over 100 crystals, our DFT code's and VASP's mean charges of an element differed by 0.01 e in the median, and by about 0.3 e at most, in perchlorates, where our DFT code's match a calculation with all the electrons."}, "notes": ["A Bader charge is not an oxidation state: in a salt it's usually smaller, and in an alloy it also counts how the atoms share the space.", "Our own script averages the atoms' charges, and gives any maximum of the density on a bond between two like atoms of a non-metal or metalloid to those atoms.", "Electrons between the atoms, as in an electride, count as an atom's unless the density has a maximum there.", "The values leave out spin–orbit coupling.", "The remaining notes are on the crystal's structure and ground state.", "r²SCAN can give a metal moments that are too large, or that the real one lacks, and can choose the wrong order."], "caution": "Some of these results are doubtful; see the notes after them.", "values": {"mean_charges_e": {"La": 1.17, "Ti": null, "Sn": -1.87}, "mean_basin_volumes_Å3": {"La": 27.2, "Ti": 16.5, "Sn": 36.8}, "electrons_outside_the_atoms_per_formula_unit": null}, "structure": {"cell": {"a": 4.349, "b": 20.939, "c": 4.327}, "sites": [["La", "4c", 0, 0.19, 0.25], ["Ti", "4c", 0, 0.5438, 0.25], ["Ti", "4c", 0, 0.9574, 0.25], ["Sn", "4c", 0, 0.3615, 0.25]], "relaxed_in": "r²SCAN", "starting_structure": "a guess, made by putting other elements into a known structure and scaling its cell"}, "ground_state": {"method": "r²SCAN", "program": "our DFT code", "energy_above_hull_meV_per_atom": 59, "magnetic_order": "ferromagnetic", "kind_of_order_is_decided_in_this_method": false}, "notes_on_the_results": {"notes": ["The density has maxima away from the nuclei, whose 0.32 electrons per formula unit belong to no atom.", "Some are so faint that a small change of the density could remove them. Ti has +0.51 e with them and about +0.35 without, so its charge is not settled.", "The remaining notes are on the crystal's structure and ground state.", "The crystal's relaxation moved far from the starting structure.", "The magnetic order is undecided, since the lowest states are too close to rank with confidence."]}, "run_times": {"this_property": ["Our DFT code, r²SCAN single point with Bader charges (8 atoms, 480 k-points, spin-polarised): 55 s on 16 vCPUs (AMD EPYC)."]}}